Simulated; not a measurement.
{"title": "Ordered monolayers of R–PO(OH)₂ (R = butyl) on bare Cu(110)", "method": "Plane-wave PAW DFT in VASP 6.6.1, at 0 K with no vibrations. rev-vdW-DF2 relaxed the structures, and r²SCAN+rVV10, optB88-vdW and BEEF-vdW are single points on those. The three vdW-DFs use VASP's recommended PAW datasets at 500 eV, and r²SCAN+rVV10 harder ones at 600 eV. The single points have real-space projectors, a dipole correction and on a metal a finer mesh of k-points than the relaxations. Smearing is Gaussian, of 0.15 eV on a metal and otherwise 0.03, and energies are extrapolated to none. At each density, rigid molecules with extended chains were packed from random starts, the learned potential PET-MAD-S with D3 relaxed and varied the best of those, and DFT relaxed the lowest few. The free molecule is the lowest of up to four conformers, with its chain extended. A second search on the potential began from the lowest arrangements of the heads and their protons that it had found with ethyl tails.", "known_errors": "This kind of calculation missed our marks against measured monolayers, each of which was compared at its measured density, or else at the one with the lowest energy per molecule. For 33 layers the change of work function was off by 0.5 to 0.6 eV (69 to 87%, by the functional), mostly too negative, which is about as poor as guessing one value. Only 8 of those were measured from a clean face, and there rev-vdW-DF2 was off by 0.4 eV (56%). The tilts of 22 were off by 23° (109%), mostly too large. The thicknesses of 13 were off by 18%, and the densities of 18 by 19%, both mostly too small. The energies are unchecked. A second, harder search of 55 random layers found a packing over 0.1 eV lower for 3 of them, by up to 0.3 eV (16%). It moved their changes of work function, which depend strongly on the packing, by about 0.14 eV (12%) on average, and by up to 1.6 eV. Finer k-points moved 16 layers' energies by at most 0.02 eV (0.3% on average). The layer is a perfect crystal with at most three molecules in its cell, on a flat face. So small a cell can space the heads unevenly, which overstates a layer's crowding. A real layer has disordered chains, domains and pinholes, and may rebuild the face, as thiolates do on Cu, Ag and Au by binding adatoms. The search started from the stated form of the head, with acidic protons free to move, so another form may be lower. No barrier to forming the layer, or to its falling apart, was calculated. The energies leave out the entropy that a gas loses on binding, and any solvent, so they don't by themselves say which density forms. ", "face": {"name": "bare Cu(110)", "made": "The slab was cut from the bulk crystal, with 6 atomic layers. The lowest 2 are held at the bulk's places. It keeps the lattice constants of r²SCAN+rVV10, and was relaxed again in each layer's own cell.", "known_error": "This slab is thin: in single points with six more planes, two layers bound about 0.05 eV (2 to 5%) more weakly, and their changes of work function were up to 0.1 eV more negative, which is a third of the smaller."}, "molecule": {"formula": "C₄H₁₁O₃P", "smiles": "OP(=O)(O)CCCC", "R": "butyl"}, "equation": "R–PO(OH)₂ → RPO₃H* + ½ H₂", "notation": "* marks what is on the face, and a negative energy is downhill from the clean face and the gas. A tilt is from the face's normal, and the thickness runs from the clean face's highest atom to each molecule's highest, both other than H, and is averaged over the cell's molecules. The change of work function is that of the vacuum level over the face, against that under the slab.", "layers": [{"molecules_per_nm²": 4.46, "area_per_molecule_Å²": 22.4, "molecules_in_the_cell": 2, "k_points": "4×10", "energy_of_the_equation_per_molecule_eV": {"rev-vdW-DF2": -2.23, "r²SCAN+rVV10": -2.62, "optB88-vdW": -2.49, "BEEF-vdW": -1.66}, "energy_per_area_in_rev-vdW-DF2_eV_per_nm²": -9.9, "change_of_work_function_eV": {"rev-vdW-DF2": -0.51, "r²SCAN+rVV10": -0.47, "optB88-vdW": -0.48, "BEEF-vdW": -0.33}, "work_function_of_the_clean_slab_eV": {"rev-vdW-DF2": 4.72, "r²SCAN+rVV10": 4.55, "optB88-vdW": 4.74, "BEEF-vdW": 4.65}, "tilt_of_each_tail_degrees": [41, 41], "thickness_Å": 6.8, "gauche_bonds_within_the_cell's_tails": 0, "each_molecule's_bonds_to_the_face_Å": ["O–Cu 2.03, O–Cu 2.06, O–Cu 2.11", "O–Cu 1.94, O–Cu 1.98"], "packings_relaxed_with_the_potential": 236, "DFT's_other_packings_above_it_eV_per_molecule": [0.0, 0.02, 0.21]}, {"molecules_per_nm²": 3.72, "area_per_molecule_Å²": 26.9, "molecules_in_the_cell": 1, "k_points": "7×9", "energy_of_the_equation_per_molecule_eV": {"rev-vdW-DF2": -2.2, "r²SCAN+rVV10": -2.61, "optB88-vdW": -2.44, "BEEF-vdW": -1.67}, "energy_per_area_in_rev-vdW-DF2_eV_per_nm²": -8.2, "change_of_work_function_eV": {"rev-vdW-DF2": -0.69, "r²SCAN+rVV10": -0.66, "optB88-vdW": -0.65, "BEEF-vdW": -0.55}, "work_function_of_the_clean_slab_eV": {"rev-vdW-DF2": 4.73, "r²SCAN+rVV10": 4.55, "optB88-vdW": 4.75, "BEEF-vdW": 4.66}, "tilt_of_each_tail_degrees": [49], "thickness_Å": 6.3, "gauche_bonds_within_the_cell's_tails": 0, "each_molecule's_bonds_to_the_face_Å": ["O–Cu 2.04, O–Cu 2.05, O–Cu 2.10"], "packings_relaxed_with_the_potential": 240, "DFT's_other_packings_above_it_eV_per_molecule": [0.0, 0.11]}, {"molecules_per_nm²": 3.19, "area_per_molecule_Å²": 31.4, "molecules_in_the_cell": 2, "k_points": "4×7", "energy_of_the_equation_per_molecule_eV": {"rev-vdW-DF2": -2.12, "r²SCAN+rVV10": -2.53, "optB88-vdW": -2.34, "BEEF-vdW": -1.57}, "energy_per_area_in_rev-vdW-DF2_eV_per_nm²": -6.8, "change_of_work_function_eV": {"rev-vdW-DF2": -0.95, "r²SCAN+rVV10": -0.94, "optB88-vdW": -0.93, "BEEF-vdW": -0.81}, "work_function_of_the_clean_slab_eV": {"rev-vdW-DF2": 4.73, "r²SCAN+rVV10": 4.56, "optB88-vdW": 4.76, "BEEF-vdW": 4.66}, "tilt_of_each_tail_degrees": [79, 52], "thickness_Å": 5.4, "gauche_bonds_within_the_cell's_tails": 0, "each_molecule's_bonds_to_the_face_Å": ["O–Cu 2.09, O–Cu 2.10, O–Cu 2.15, O–Cu 2.23", "O–Cu 2.04, O–Cu 2.08, O–Cu 2.17"], "packings_relaxed_with_the_potential": 236, "DFT's_other_packings_above_it_eV_per_molecule": [0.04, 0.07, 0.13, 0.13]}], "between_the_densities": {"molecules_per_nm²_with_the_lowest_energy_per_molecule": {"rev-vdW-DF2": 4.46, "r²SCAN+rVV10": 4.46, "optB88-vdW": 4.46, "BEEF-vdW": 3.72}, "one_density_is_within_0.05_eV_of_the_lowest_in_every_method": true, "energy_of_each_added_molecule_eV": {"from 3.19 to 3.72 per nm²": {"rev-vdW-DF2": -2.7, "r²SCAN+rVV10": -3.1, "optB88-vdW": -3.1, "BEEF-vdW": -2.2}, "from 3.72 to 4.46 per nm²": {"rev-vdW-DF2": -2.3, "r²SCAN+rVV10": -2.6, "optB88-vdW": -2.7, "BEEF-vdW": -1.6}}, "note": "An added molecule's energy is a small difference between two layers, which magnifies their errors several times."}, "structure_of_one_layer": {"molecules_per_nm²": 4.46, "cell_Å": [[-7.552, 7.121, 0.0], [-2.518, -3.56, 0.0], [0.0, 0.0, 36.0]], "atoms_Å": ["Cu -6.29 5.34 1.00 held", "Cu -7.55 3.56 2.26 held", "Cu -6.29 5.34 3.54", "Cu -7.55 3.57 4.85", "Cu -6.27 5.35 6.11", "Cu -2.53 0.04 7.36", "Cu -3.78 1.78 1.00 held", "Cu -5.04 0.00 2.26 held", "Cu -3.77 1.78 3.52", "Cu -5.03 0.00 4.82", "Cu -3.77 1.79 6.04", "Cu -7.54 3.57 7.36", "Cu -6.29 1.78 1.00 held", "Cu -5.04 3.56 2.26 held", "Cu -6.30 1.78 3.54", "Cu -5.04 3.57 4.84", "Cu -6.29 1.78 6.11", "Cu -0.02 -0.01 7.36", "Cu -3.78 -1.78 1.00 held", "Cu -2.52 0.00 2.26 held", "Cu -3.77 -1.78 3.54", "Cu -2.51 -0.00 4.83", "Cu -3.76 -1.79 6.10", "Cu -5.00 3.54 7.36", "Cu -1.26 -1.78 1.00 held", "Cu 0.00 0.00 2.26 held", "Cu -1.26 -1.78 3.55", "Cu 0.01 -0.01 4.85", "Cu -1.28 -1.78 6.12", "Cu -5.02 -0.01 7.31", "O -4.17 3.04 9.13", "P -4.14 1.66 9.85", "O -3.77 0.46 8.95", "O -5.56 1.38 10.49", "C -2.97 1.81 11.21", "C -2.86 0.61 12.14", "C -1.77 0.82 13.18", "C -1.56 -0.39 14.10", "H -6.09 0.68 9.97", "H -3.25 2.72 11.77", "H -2.00 2.02 10.72", "H -2.64 -0.30 11.55", "H -3.83 0.44 12.64", "H -2.01 1.71 13.79", "H -0.82 1.06 12.66", "H -0.74 -0.21 14.82", "H -2.47 -0.62 14.68", "H -1.31 -1.29 13.51", "O -0.15 -0.42 9.29", "P -0.11 -1.80 10.02", "O 0.36 -2.98 9.18", "O -1.55 -2.08 10.61", "C 1.00 -1.60 11.42", "C 1.17 -2.83 12.31", "C 2.25 -2.61 13.38", "C 2.47 -3.82 14.28", "H -2.05 -2.81 10.09", "H 0.65 -0.73 12.01", "H 1.97 -1.31 10.98", "H 1.44 -3.70 11.69", "H 0.21 -3.08 12.80", "H 1.97 -1.73 14.00", "H 3.19 -2.34 12.88", "H 3.27 -3.64 15.01", "H 1.55 -4.07 14.85", "H 2.74 -4.71 13.70"]}, "run_times": ["rev-vdW-DF2 relaxation of a molecule in VASP, with the learned potential PET-MAD-S choosing the steps, 4 runs (19 atoms): 325 to 1,616 s each on 32 vCPUs (AMD EPYC).", "single points of a molecule in VASP, in rev-vdW-DF2, optB88-vdW, BEEF-vdW (19 atoms): 177 s on 32 vCPUs (Intel Xeon).", "single points of a molecule in VASP, in r²SCAN+rVV10 (19 atoms): 283 s on 32 vCPUs (AMD EPYC).", "rev-vdW-DF2 relaxation of a molecule in VASP, with the learned potential PET-MAD-S choosing the steps (2 atoms): 160 s on 8 vCPUs (AMD EPYC).", "single points of a molecule in VASP, in rev-vdW-DF2, optB88-vdW, BEEF-vdW (2 atoms): 206 s on 8 vCPUs (AMD EPYC).", "single points of a molecule in VASP, in r²SCAN+rVV10 (2 atoms): 183 s on 8 vCPUs (AMD EPYC).", "search over packings with the learned potential PET-MAD-S and D3, 12 runs (54 to 78 atoms): 261 to 745 s each on 32 vCPUs (AMD EPYC, Intel Xeon).", "rev-vdW-DF2 relaxation in VASP, with the learned potential PET-MAD-S choosing the steps, 11 runs (66 to 78 atoms): 1,112 to 7,325 s each on 32 vCPUs (AMD EPYC, Intel Xeon).", "rev-vdW-DF2 relaxation in VASP, with the learned potential PET-MAD-S choosing the steps, 10 runs (18 to 42 atoms): 529 to 3,427 s each on 16 vCPUs (AMD EPYC, Intel Xeon).", "single points in VASP, in rev-vdW-DF2, optB88-vdW, BEEF-vdW, 3 runs (66 to 78 atoms): 2,301 to 4,218 s each on 32 vCPUs (AMD EPYC).", "single points in VASP, in r²SCAN+rVV10, 6 runs (18 to 78 atoms): 908 to 3,154 s each on 32 vCPUs (AMD EPYC, Intel Xeon).", "single points in VASP, in rev-vdW-DF2, with spin, 2 runs (66 to 78 atoms): 1,032 to 2,573 s each on 32 vCPUs (AMD EPYC, Intel Xeon).", "single points in VASP, in rev-vdW-DF2, optB88-vdW, BEEF-vdW, 5 runs (18 to 42 atoms): 1,439 to 4,123 s each on 16 vCPUs (AMD EPYC, Intel Xeon).", "search over packings with the learned potential PET-MAD-S and D3, 6 runs (30 to 36 atoms): 158 to 332 s each on 16 vCPUs (AMD EPYC, Intel Xeon).", "single points in VASP, in rev-vdW-DF2, with spin (36 atoms): 642 s on 16 vCPUs (Intel Xeon)."]}